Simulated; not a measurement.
{"material": "P6/mmm LaCu₂(10-10) on Pn-3m Ag₂O(110)", "family": "metals on semiconductors and insulators", "design": {"substrate": "Ag2O", "film": "LaCu2", "fit": 1}, "method": "One abrupt interface between two stoichiometric slabs in vacuum, at 0 K, with the film strained to the substrate. Indices are on the axes of each space group's standard setting. Each crystal was relaxed beforehand in r²SCAN+rVV10 in VASP. The learned potential PET-MAD ranked its faces and endings, and with D3 chose the arrangement, and but for magnetic metals and some other magnets set the film's thinning and inner displacements and each slab's far face, which DFT holds as they are. r²SCAN+rVV10 in our DFT code (PAW, 480 eV, dipole correction) relaxed up to 6 Å on each side of the interface, and the same atoms of each slab alone, for up to three pairs of endings. The values are those of the pair with the highest work of separation less the cost of its two cuts, which is the potential's less what the bare slabs gain in DFT. Band edges are those of the unstrained bulk crystals in HSE06, plus any spin–orbit shift from r²SCAN in VASP, lined up by the atoms' potentials in each slab's middle, and followed to the interface along any field there.", "check_against_measurements": {"summary": "The barriers were compared with published measurements on 249 pairs, whatever face was measured and with a pair's two barriers related by its measured gap, and were 0.45 eV off for electrons and 0.53 for holes (root mean square), with the largest misses on wide gaps. Their differences between two substrates under one metal beat predicting none, though for electrons only narrowly without the gaps of over 5 eV, but those between two metals on one substrate didn't: they were 0.44 eV off against 0.38, though 70% of those measured at 0.2 eV or more had the right sign. The works were compared with those of 62 pairs, mostly from liquid drops on ceramics or glass and then raised by 28% (the median by which the solid metals' calculated surface energies exceed their liquids' measured surface tensions), and were 0.76 J/m² too high on average, most of all on nitrides, SiC and diamond, and their differences were worse than predicting none (1.04 against 0.54 J/m²). The dipole is unchecked. Where two metals' barriers were calculated to differ by 0.65 eV or more, the measured difference was typically a third of that, so a ranking of metals is the calculation's, and may not hold in real contacts. The 25 electron barriers that were calculated at 0.6 eV or less, with 1.5 eV or more for holes, were 0.5 eV too low on average. About a fifth of the library was added after this comparison: most of its magnets, ordered alloys and semimetals, every crystal of over 24 atoms, and those with Pr, Nd or a noble gas. Eleven electron barriers with those metals, seven of them Cr's, were then 0.77 eV off, or 0.43 without Cr on BN, which was 2.2 eV too low. Three more were stopped unfinished.", "properties": {"electron barrier": {"bar": "missed, with an error in a change of substrate of 0.63 eV, against a bar of 0.40 and 1.31 for predicting no change", "least_change_taken_as_resolved": "0.65 eV"}, "hole barrier": {"bar": "missed, with an error in a change of substrate of 0.80 eV, against a bar of 0.40 and 1.71 for predicting no change", "least_change_taken_as_resolved": "0.8 eV"}}, "failed": {"a barrier's change between two metals on one substrate": "an error of 0.44 eV, against a bar of 0.40 and 0.38 for predicting no change", "work of separation": "an error in a change of 1.04 J/m², against a bar of 0.45 and 0.54 for predicting no change"}}, "known_limit": "Against measurements of liquid metals on crystals with a gap, this method's works of separation did worse than predicting no change. They are those of ideal, clean faces, and can be many times the measured ones, above all on diamond, SiC and nitrides.", "warnings": ["Nothing tests how far the two crystals would react in time, or whether this interface could be grown. Other faces, endings or oxygen contents can give very different values."], "caution": "Some of these results are doubtful; see the notes after them.", "substrate": {"formula": "Ag2O", "space_group": "Pn-3m", "lattice_lengths_A": [4.729, 4.729, 4.729], "face": "(110)", "cells_in_the_ending": 1, "outer_planes_before_relaxing": "Ag, Ag₂O₂ at 1.7 Å (the cut goes through a plane of Ag₂, and leaves it partly filled, with Ag)", "on_the_relaxed_bare_face": "each element's outermost atom lies at a depth of 0.0 Å for Ag and 0.5 Å for O", "hse06_gap_eV": 1.03, "r2scan_rvv10_gap_without_spin_orbit_coupling_eV": 0.24, "spin_orbit_coupling_included": true, "bare_ionisation_energy_eV": 5.39, "bare_electron_affinity_eV": 4.36}, "film": {"formula": "LaCu2", "space_group": "P6/mmm", "lattice_lengths_A": [4.283, 4.283, 3.848], "face": "(10-10)", "cells_in_the_ending": 1, "outer_planes_before_relaxing": "La, Cu at 1.2 Å, Cu at 2.5 Å", "on_the_relaxed_bare_face": "each element's outermost atom lies at a depth of 0.0 Å for La and 1.0 Å for Cu", "note": "The lattice lengths are the unstrained crystal's, and the bare levels the strained film's.", "bare_work_function_eV": 2.76}, "fit": "6 cells of LaCu₂(10-10) on 3 of Ag₂O(110), with [1-210] along [1-11], in 94.9 Å² and 198 atoms; the film is strained by +0.3% and −4.4% in the plane and +3.2% along its normal", "values": {"electron_barrier_eV": 0.06, "hole_barrier_eV": 0.97, "work_of_separation_J_per_m2": 4.8, "shortest_distance_across_A": 2.02, "interface_dipole_eV": -1.66}, "standard_errors": {"electron_barrier_eV": 0.2, "hole_barrier_eV": 0.2, "interface_dipole_eV": 0.2}, "definitions": {"electron_barrier_eV": "The substrate's conduction edge less the Fermi level.", "hole_barrier_eV": "The Fermi level less the substrate's valence edge.", "work_of_separation_J_per_m2": "The energy to part the interface into two relaxed slabs, with the film still strained.", "shortest_distance_across_A": "The shortest distance between an atom of the substrate and one of the film.", "interface_dipole_eV": "How far joining raises the film's levels against the substrate's, from where a common vacuum level puts them.", "standard_errors": "Rough allowances for tied endings, a field in a slab, charge in r²SCAN's bands or a semimetal's gap on the k-mesh. They aren't statistical, and leave out the method's own error."}, "search": ["the learned potential PET-MAD, with D3's dispersion, relaxed 30 placings of 3 pairs of endings, and has a work of separation of 4.88 J/m² for this one", "Ag₂O ends, before relaxing and in one cell of its face, in Ag, Ag₂O₂ at 1.7 Å (the cut goes through a plane of Ag₂, and leaves it partly filled, with Ag)", "LaCu₂ ends, before relaxing and in one cell of its face, in La, Cu at 1.2 Å, Cu at 2.5 Å"], "other_endings": [], "bonding": "shortest distance across 2.02 Å (Cu–O, the film's atom first); contacts within 1.17 times their covalent radii and 0.7 Å of both atoms' shortest: Cu–O 3.2 per nm² at 2.02–2.08 Å, La–O 14.8 per nm² at 2.16–2.44 Å, Cu–Ag 3.2 per nm² at 2.73–2.81 Å", "structure": {"cell_A": [[4.729, 6.687, 0.0], [-9.457, 6.687, 0.0], [0.0, 0.0, 50.4]], "symbols": "Ag Ag Ag O O Ag Ag Ag Ag O O Ag Ag Ag Ag O O Ag Ag Ag Ag O O Ag Ag Ag Ag O O Ag Ag Ag Ag O O Ag Ag Ag Ag O O Ag Ag Ag Ag O O Ag Ag Ag Ag O O Ag Ag Ag Ag O O Ag Ag Ag Ag O O Ag Ag Ag Ag O O Ag Ag Ag Ag O O Ag Ag Ag Ag O O Ag Ag Ag Ag O O Ag Ag Ag Ag O O Ag Ag Ag Ag O O Ag Ag Ag Ag O O Ag Ag Ag Ag O O Ag Ag Ag Ag O O Ag Ag Ag Ag O O Ag Cu Cu La Cu Cu La Cu Cu La Cu Cu La Cu Cu La Cu Cu La Cu Cu La Cu Cu La Cu Cu La Cu Cu La Cu Cu La Cu Cu La Cu Cu La Cu Cu La Cu Cu La Cu Cu La Cu Cu La Cu Cu La Cu Cu La Cu Cu La Cu Cu La Cu Cu La Cu Cu La Cu Cu La", "substrate_atoms": 126, "positions_from_the_learned_potential_A": [[-2.58, 6.7, 6.69], [-0.88, 8.52, 7.63], [-5.6, 4.88, 7.62], [-4.64, 6.7, 7.36], [-2.2, 10.05, 7.44], [-3.38, 10.05, 9.1], [-3.72, 6.69, 9.27], [-5.87, 5.02, 10.81], [-1.14, 8.37, 10.8], [-4.64, 10.04, 10.75], [-2.35, 6.7, 10.83], [-3.55, 6.69, 12.49], [-3.55, 10.03, 12.49], [-1.18, 8.36, 14.16], [-5.91, 5.02, 14.16], [-4.73, 6.69, 14.16], [-2.36, 10.03, 14.16], [-3.55, 10.03, 15.83], [-3.55, 6.69, 15.83], [-5.91, 5.02, 17.5], [-1.18, 8.36, 17.5], [-4.73, 10.03, 17.5], [-2.36, 6.69, 17.5], [-3.55, 6.69, 19.17], [-3.55, 10.03, 19.17], [-1.18, 8.36, 20.84], [-5.91, 5.02, 20.84], [-4.73, 6.69, 20.84], [-2.36, 10.03, 20.84], [-3.55, 10.03, 22.52], [-3.55, 6.69, 22.52], [-5.91, 5.04, 23.88], [-1.33, 8.22, 23.99], [-4.57, 10.15, 24.3], [-2.46, 6.52, 24.24], [-3.62, 5.53, 25.94], [-3.38, 9.31, 26.01], [-0.88, 8.24, 26.75], [-6.07, 4.31, 26.55], [-4.03, 7.39, 27.08], [-4.44, 8.91, 29.56], [-7.01, 6.08, 28.37], [-7.31, 6.7, 6.69], [-5.61, 8.52, 7.63], [-5.6, 11.57, 7.62], [-9.36, 6.7, 7.36], [-6.93, 10.05, 7.44], [1.35, 3.36, 9.1], [-8.45, 6.69, 9.27], [-5.87, 11.71, 10.81], [-5.86, 8.37, 10.8], [0.09, 3.36, 10.75], [-7.08, 6.7, 10.83], [-8.28, 6.69, 12.49], [1.18, 3.34, 12.49], [-5.91, 8.36, 14.16], [3.55, 5.02, 14.16], [0.0, 0.0, 14.16], [2.36, 3.34, 14.16], [1.18, 3.34, 15.83], [-8.28, 6.69, 15.83], [3.55, 5.02, 17.5], [-5.91, 8.36, 17.5], [0.0, 3.34, 17.5], [-7.09, 6.69, 17.5], [-8.28, 6.69, 19.17], [1.18, 3.34, 19.17], [-5.91, 8.36, 20.84], [3.55, 5.02, 20.84], [0.0, 0.0, 20.84], [2.36, 3.34, 20.84], [1.18, 3.34, 22.52], [-8.28, 6.69, 22.52], [-5.87, 11.75, 24.01], [-5.89, 8.56, 23.94], [0.02, 3.21, 24.19], [-7.0, 6.8, 24.14], [-8.34, 6.47, 25.72], [1.2, 2.87, 26.03], [-6.09, 8.12, 26.71], [-5.94, 10.86, 26.72], [-5.07, 12.86, 27.2], [0.47, 1.62, 29.64], [1.23, 4.6, 28.29], [2.15, 6.7, 6.69], [-0.88, 1.83, 7.63], [-0.87, 4.88, 7.62], [0.09, 6.7, 7.36], [-2.2, 3.36, 7.44], [-3.38, 3.36, 9.1], [1.01, 6.69, 9.27], [-1.14, 5.02, 10.81], [-1.14, 1.69, 10.8], [-4.64, 3.36, 10.75], [2.38, 6.7, 10.83], [1.18, 6.69, 12.49], [-3.55, 3.34, 12.49], [-1.18, 1.67, 14.16], [-1.18, 5.02, 14.16], [0.0, 6.69, 14.16], [-2.36, 3.34, 14.16], [-3.55, 3.34, 15.83], [1.18, 6.69, 15.83], [-1.18, 5.02, 17.5], [-1.18, 1.67, 17.5], [0.0, 10.03, 17.5], [2.36, 6.69, 17.5], [1.18, 6.69, 19.17], [-3.55, 3.34, 19.17], [-1.18, 1.67, 20.84], [-1.18, 5.02, 20.84], [0.0, 6.69, 20.84], [-2.36, 3.34, 20.84], [-3.55, 3.34, 22.52], [1.18, 6.69, 22.52], [-1.2, 4.88, 24.08], [-1.2, 1.52, 24.01], [-0.17, 9.94, 24.05], [2.22, 6.61, 24.29], [0.87, 6.26, 26.05], [-3.3, 2.82, 25.52], [-1.36, 1.54, 26.84], [-1.23, 4.43, 26.95], [-1.85, 7.63, 29.48], [2.56, 7.88, 29.39], [-3.88, 3.53, 28.12], [1.78, 4.71, 43.71], [2.96, 6.38, 42.56], [-6.1, 10.28, 41.36], [0.6, 3.04, 40.1], [1.78, 4.71, 38.8], [-7.28, 8.62, 37.55], [1.78, 4.71, 36.3], [2.87, 6.41, 34.97], [-6.1, 10.35, 33.73], [0.69, 3.17, 32.58], [1.65, 4.81, 31.04], [-6.83, 8.94, 29.72], [-0.58, 1.36, 43.71], [0.59, 3.04, 42.56], [-8.46, 6.94, 41.36], [2.96, 6.38, 40.1], [-0.59, 1.37, 38.8], [-4.92, 11.96, 37.55], [-0.59, 1.37, 36.3], [0.55, 3.11, 35.02], [-8.44, 6.9, 34.07], [3.03, 6.39, 32.41], [0.29, 1.04, 31.63], [4.13, 6.2, 29.37], [-1.37, 6.94, 43.71], [-0.19, 8.61, 42.56], [0.21, 5.83, 41.36], [-2.56, 5.27, 40.1], [-1.37, 6.94, 38.8], [-0.98, 4.16, 37.55], [-1.37, 6.94, 36.3], [-0.18, 8.64, 34.93], [0.09, 5.89, 33.58], [-2.66, 5.07, 32.35], [-1.84, 7.11, 31.43], [-1.2, 3.15, 29.94], [-3.74, 3.59, 43.71], [-2.56, 5.27, 42.56], [-2.16, 2.48, 41.36], [-0.19, 8.61, 40.1], [-3.74, 3.6, 38.8], [1.39, 7.5, 37.55], [-3.74, 3.6, 36.3], [-2.56, 5.22, 34.93], [-2.14, 2.4, 33.72], [-0.24, 8.71, 32.38], [-4.05, 3.66, 30.82], [0.45, 7.29, 29.52], [-4.52, 9.17, 43.71], [-3.35, 10.84, 42.56], [-2.95, 8.06, 41.36], [-5.71, 7.5, 40.1], [-4.53, 9.17, 38.8], [-4.13, 6.39, 37.55], [-4.53, 9.17, 36.3], [-3.3, 10.82, 34.98], [-2.98, 8.07, 33.88], [-5.93, 7.54, 32.54], [-4.4, 9.05, 31.53], [-3.89, 6.61, 29.07], [-6.89, 5.82, 43.71], [-5.71, 7.5, 42.56], [-5.31, 4.71, 41.36], [-3.34, 10.84, 40.1], [-6.89, 5.83, 38.8], [-1.77, 9.73, 37.55], [-6.89, 5.83, 36.3], [-5.68, 7.49, 35.01], [-5.32, 4.73, 33.54], [-3.38, 11.0, 32.47], [-7.16, 6.06, 31.07], [-2.34, 9.86, 29.58]], "relaxed_positions_A": [[-2.58, 6.7, 6.69], [-0.88, 8.52, 7.63], [-5.6, 4.88, 7.62], [-4.64, 6.7, 7.36], [-2.2, 10.05, 7.44], [-3.38, 10.05, 9.1], [-3.72, 6.69, 9.27], [-5.87, 5.02, 10.81], [-1.14, 8.37, 10.8], [-4.64, 10.04, 10.75], [-2.35, 6.7, 10.83], [-3.55, 6.69, 12.49], [-3.55, 10.03, 12.49], [-1.18, 8.36, 14.16], [-5.91, 5.02, 14.16], [-4.73, 6.69, 14.16], [-2.36, 10.03, 14.16], [-3.55, 10.03, 15.83], [-3.55, 6.69, 15.83], [-5.91, 5.02, 17.5], [-1.18, 8.36, 17.5], [-4.73, 10.03, 17.5], [-2.36, 6.69, 17.5], [-3.55, 6.69, 19.17], [-3.55, 10.03, 19.17], [-1.18, 8.36, 20.84], [-5.91, 5.02, 20.84], [-4.73, 6.69, 20.84], [-2.36, 10.03, 20.84], [-3.55, 10.03, 22.52], [-3.55, 6.69, 22.52], [-5.89, 5.12, 23.86], [-1.36, 8.3, 24.0], [-4.56, 10.2, 24.3], [-2.46, 6.58, 24.24], [-3.57, 5.47, 25.88], [-3.37, 9.3, 26.05], [-0.89, 8.18, 26.8], [-6.03, 4.27, 26.52], [-4.06, 7.32, 26.98], [-4.4, 8.93, 29.53], [-6.98, 6.08, 28.33], [-7.31, 6.7, 6.69], [-5.61, 8.52, 7.63], [-5.6, 11.57, 7.62], [-9.36, 6.7, 7.36], [-6.93, 10.05, 7.44], [1.35, 3.36, 9.1], [-8.45, 6.69, 9.27], [-5.87, 11.71, 10.81], [-5.86, 8.37, 10.8], [0.09, 3.36, 10.75], [-7.08, 6.7, 10.83], [-8.28, 6.69, 12.49], [1.18, 3.34, 12.49], [-5.91, 8.36, 14.16], [3.55, 5.02, 14.16], [0.0, 0.0, 14.16], [2.36, 3.34, 14.16], [1.18, 3.34, 15.83], [-8.28, 6.69, 15.83], [3.55, 5.02, 17.5], [-5.91, 8.36, 17.5], [0.0, 3.34, 17.5], [-7.09, 6.69, 17.5], [-8.28, 6.69, 19.17], [1.18, 3.34, 19.17], [-5.91, 8.36, 20.84], [3.55, 5.02, 20.84], [0.0, 0.0, 20.84], [2.36, 3.34, 20.84], [1.18, 3.34, 22.52], [-8.28, 6.69, 22.52], [-5.86, 11.8, 23.99], [-5.87, 8.61, 23.88], [0.01, 3.27, 24.18], [-7.01, 6.85, 24.13], [-8.35, 6.46, 25.73], [1.13, 2.82, 26.08], [-6.1, 8.08, 26.65], [-5.98, 10.8, 26.64], [-5.14, 12.79, 27.15], [0.53, 1.58, 29.61], [1.24, 4.62, 28.28], [2.15, 6.7, 6.69], [-0.88, 1.83, 7.63], [-0.87, 4.88, 7.62], [0.09, 6.7, 7.36], [-2.2, 3.36, 7.44], [-3.38, 3.36, 9.1], [1.01, 6.69, 9.27], [-1.14, 5.02, 10.81], [-1.14, 1.69, 10.8], [-4.64, 3.36, 10.75], [2.38, 6.7, 10.83], [1.18, 6.69, 12.49], [-3.55, 3.34, 12.49], [-1.18, 1.67, 14.16], [-1.18, 5.02, 14.16], [0.0, 6.69, 14.16], [-2.36, 3.34, 14.16], [-3.55, 3.34, 15.83], [1.18, 6.69, 15.83], [-1.18, 5.02, 17.5], [-1.18, 1.67, 17.5], [0.0, 10.03, 17.5], [2.36, 6.69, 17.5], [1.18, 6.69, 19.17], [-3.55, 3.34, 19.17], [-1.18, 1.67, 20.84], [-1.18, 5.02, 20.84], [0.0, 6.69, 20.84], [-2.36, 3.34, 20.84], [-3.55, 3.34, 22.52], [1.18, 6.69, 22.52], [-1.19, 4.95, 24.03], [-1.2, 1.57, 23.98], [-0.17, 10.0, 24.04], [2.23, 6.65, 24.28], [0.87, 6.26, 26.05], [-3.34, 2.75, 25.55], [-1.39, 1.48, 26.82], [-1.19, 4.38, 26.86], [-1.79, 7.63, 29.4], [2.61, 7.87, 29.3], [-3.88, 3.51, 28.15], [1.74, 4.71, 43.79], [2.91, 6.38, 42.64], [-6.14, 10.29, 41.44], [0.55, 3.04, 40.18], [1.73, 4.72, 38.88], [-7.33, 8.62, 37.63], [1.73, 4.72, 36.38], [2.84, 6.41, 34.99], [-6.13, 10.33, 33.71], [0.65, 3.14, 32.6], [1.64, 4.78, 31.05], [-6.77, 8.96, 29.74], [-0.63, 1.37, 43.79], [0.55, 3.04, 42.64], [-8.51, 6.94, 41.44], [2.92, 6.39, 40.18], [-0.63, 1.37, 38.88], [-4.96, 11.96, 37.63], [-0.63, 1.37, 36.38], [0.5, 3.11, 35.05], [-8.51, 6.88, 34.08], [3.07, 6.4, 32.41], [0.44, 1.01, 31.58], [4.18, 6.16, 29.32], [-1.42, 6.94, 43.79], [-0.24, 8.61, 42.64], [0.16, 5.83, 41.44], [-2.6, 5.27, 40.18], [-1.42, 6.94, 38.88], [-1.02, 4.16, 37.63], [-1.42, 6.94, 36.38], [-0.2, 8.64, 34.98], [0.11, 5.88, 33.62], [-2.65, 5.14, 32.37], [-1.93, 7.22, 31.43], [-1.13, 3.13, 29.88], [-3.78, 3.6, 43.79], [-2.6, 5.27, 42.64], [-2.2, 2.48, 41.44], [-0.24, 8.61, 40.18], [-3.78, 3.6, 38.88], [1.34, 7.5, 37.63], [-3.78, 3.6, 36.38], [-2.57, 5.19, 34.95], [-2.2, 2.44, 33.66], [-0.31, 8.74, 32.44], [-4.0, 3.67, 30.87], [0.5, 7.29, 29.67], [-4.57, 9.17, 43.79], [-3.39, 10.84, 42.64], [-2.99, 8.06, 41.44], [-5.75, 7.5, 40.18], [-4.57, 9.17, 38.88], [-4.18, 6.39, 37.63], [-4.57, 9.17, 36.38], [-3.33, 10.81, 35.01], [-3.01, 8.05, 33.94], [-6.0, 7.53, 32.56], [-4.3, 8.88, 31.54], [-3.85, 6.6, 29.0], [-6.93, 5.82, 43.79], [-5.76, 7.5, 42.64], [-5.36, 4.71, 41.44], [-3.39, 10.84, 40.18], [-6.94, 5.83, 38.88], [-1.81, 9.73, 37.63], [-6.94, 5.83, 36.38], [-5.75, 7.5, 35.04], [-5.35, 4.74, 33.58], [-3.4, 10.95, 32.48], [-7.15, 6.02, 31.07], [-2.3, 9.86, 29.58]], "largest_force_eV_per_A": 0.064}, "notes_on_the_results": {"warnings": ["Ag₂O's bare levels, and so the dipole, are those of its partly filled plane, and may be far from a real surface's. So may the line-up, where the crystals hardly bond.", "The Fermi level has reached r²SCAN's own conduction band, whose carriers hold it back, so the barriers are less sure. The edges are read just behind the relaxed atoms.", "The joined cell has rearranged, moving an atom of Ag in Ag₂O by 3.4 Å, and another search could end elsewhere.", "The crystals have begun to react or mix, and the values include that. These atoms have lost at least half of their shortest bonds to their own crystal, and are bonded to the other: 7 Ag of Ag₂O (from O to La), 3 O of Ag₂O (from Ag to Cu), 3 Ag of Ag₂O (from O to Cu) and 1 O of Ag₂O (from Ag to La).", "Alone, the slab of Ag₂O has rearranged, moving an atom of Ag by 1.9 Å. Its bare levels are that slab's, and the work is measured against it."]}, "run_times": ["structure search with the learned potential PET-MAD and D3 (198 atoms): 734 s on 16 vCPUs (AMD EPYC).", "r²SCAN+rVV10 potentials and edges of a bulk crystal in our DFT code (6 atoms): 4 s on 16 vCPUs (AMD EPYC).", "HSE06 band edges of a bulk crystal in our DFT code (6 atoms): 6 s on 16 vCPUs (AMD EPYC).", "r²SCAN+rVV10 relaxation of a slab in our DFT code, 2 runs (126 to 198 atoms): 454 to 2,485 s each on 16 vCPUs (Intel Xeon).", "r²SCAN+rVV10 single point of a slab in our DFT code (198 atoms): 317 s on 60 vCPUs (AMD EPYC).", "r²SCAN+rVV10 single point of a slab in our DFT code (126 atoms): 355 s on 16 vCPUs (Intel Xeon).", "r²SCAN+rVV10 relaxation of a slab in our DFT code (72 atoms): 1,063 s on 16 vCPUs (Intel Xeon).", "r²SCAN+rVV10 single point of a slab in our DFT code (72 atoms): 1,286 s on 16 vCPUs (Intel Xeon)."]}